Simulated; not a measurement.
{"material": "Pnma SrCO₃(101) on F-43m BeSe(100)", "family": "junctions of semiconductors and insulators", "design": {"substrate": "BeSe", "film": "SrCO3", "fit": 1}, "method": "One abrupt interface between two stoichiometric slabs in vacuum, at 0 K, with the film strained to the substrate. Indices are on the axes of each space group's standard setting. Each crystal was relaxed beforehand in r²SCAN+rVV10 in VASP. The learned potential PET-MAD ranked its faces and endings, and with D3 chose the arrangement, and but for magnetic metals and some other magnets set the film's thinning and inner displacements and each slab's far face, which DFT holds as they are. r²SCAN+rVV10 in our DFT code (PAW, 480 eV, dipole correction) relaxed up to 6 Å on each side of the interface, and the same atoms of each slab alone, for up to three pairs of endings. The values are those of the pair with the highest work of separation less the cost of its two cuts, which is the potential's less what the bare slabs gain in DFT. Band edges are those of the unstrained bulk crystals in HSE06, plus any spin–orbit shift from r²SCAN in VASP, lined up by the atoms' potentials in each slab's middle, and followed to the interface along any field there.", "check_against_measurements": {"summary": "The valence offsets were compared with published measurements on 103 pairs, whatever face was measured, and the conduction offsets on 40, many of them derived from measured gaps. They were 0.91 and 0.93 eV off (root mean square). Half of the valence offsets were within 0.38 eV, but 19 missed by over 1 eV, and the worst by 3.9 eV. Sorted afterwards, those with a face that is said to be made neutral by a partly filled plane, or with a warning of a field, did no better than predicting no change, and those with a gap of over 6 eV were about 1.2 eV off. The work and the dipole are unchecked. About a fifth of the library was added after this comparison: most of its magnets, ordered alloys and semimetals, every crystal of over 24 atoms, and those with Pr, Nd or a noble gas.", "properties": {"valence offset": {"bar": "missed, with a mean error in a change of 0.92 eV, against a bar of 0.35 and 1.76 for predicting no change", "least_change_taken_as_resolved": "0.95 eV"}, "conduction offset": {"bar": "missed, with a mean error in a change of 0.70 eV, against a bar of 0.35 and 1.42 for predicting no change", "least_change_taken_as_resolved": "0.95 eV"}}}, "known_limit": "Our DFT code often warns that a k-mesh, which is shifted off Γ, lacks the crystal's symmetry. For 107 bulk crystals with that warning, the HSE06 gaps were within 0.1 eV of VASP's. Its effect on the slabs is untested.", "warnings": ["Nothing tests how far the two crystals would react in time, or whether this interface could be grown. Other faces, endings or oxygen contents can give very different values."], "caution": "Some of these results are doubtful; see the notes after them.", "substrate": {"formula": "BeSe", "space_group": "F-43m", "lattice_lengths_A": [5.156, 5.156, 5.156], "face": "(100)", "cells_in_the_ending": 2, "outer_planes_before_relaxing": "Be, Se₂ at 1.3 Å, Be₂ at 2.6 Å", "on_the_relaxed_bare_face": "each element's outermost atom lies at a depth of 0.0 Å for Be and 0.1 Å for Se", "hse06_gap_eV": 3.34, "r2scan_rvv10_gap_without_spin_orbit_coupling_eV": 3.06, "spin_orbit_coupling_included": true, "bare_ionisation_energy_eV": 6.09, "bare_electron_affinity_eV": 2.75}, "film": {"formula": "SrCO3", "space_group": "Pnma", "lattice_lengths_A": [5.914, 5.107, 8.407], "face": "(101)", "cells_in_the_ending": 1, "outer_planes_before_relaxing": "O₂, SrC at 0.3 Å, SrO₃ at 1.0 Å, C at 1.2 Å", "on_the_relaxed_bare_face": "each element's outermost atom lies at a depth of 0.0 Å for O, 0.3 Å for C and 0.4 Å for Sr", "note": "The lattice lengths are the unstrained crystal's, and the bare levels the strained film's.", "hse06_gap_eV": 6.4, "r2scan_rvv10_gap_without_spin_orbit_coupling_eV": 5.05, "spin_orbit_coupling_included": true, "bare_ionisation_energy_eV": 6.73, "bare_electron_affinity_eV": 0.33}, "fit": "1 cell of SrCO₃(101) on 4 of BeSe(100), with [010] along [001], in 53.2 Å² and 136 atoms; the film is strained by +0.9% and +0.3% in the plane and +0.8% along its normal", "values": {"valence_offset_eV": -3.36, "conduction_offset_eV": -0.29, "work_of_separation_J_per_m2": 1.12, "shortest_distance_across_A": 1.58, "interface_dipole_eV": -2.71, "alignment": "staggered (type II), with the lower conduction edge in SrCO₃ and the higher valence edge in BeSe"}, "standard_errors": {}, "definitions": {"valence_offset_eV": "The film's valence edge less the substrate's.", "conduction_offset_eV": "The film's conduction edge less the substrate's.", "work_of_separation_J_per_m2": "The energy to part the interface into two relaxed slabs, with the film still strained.", "shortest_distance_across_A": "The shortest distance between an atom of the substrate and one of the film.", "interface_dipole_eV": "How far joining raises the film's levels against the substrate's, from where a common vacuum level puts them."}, "search": ["the learned potential PET-MAD, with D3's dispersion, relaxed 32 placings of 2 pairs of endings, and has a work of separation of 1.25 J/m² for this one", "BeSe(100) is made neutral by a partly filled outer plane, and ends, before relaxing and in 2 cells of its face, in Be, Se₂ at 1.3 Å, Be₂ at 2.6 Å", "SrCO₃ ends, before relaxing and in one cell of its face, in O₂, SrC at 0.3 Å, SrO₃ at 1.0 Å, C at 1.2 Å"], "other_endings": ["in the same DFT with BeSe ending in Se, Be₂ at 1.3 Å, Se₂ at 2.6 Å, which ranks 0.99 J/m² behind: valence offset +0.66 eV, conduction offset +3.72 eV, dipole −0.24 eV and work of separation 0.24 J/m², with a bare ionisation energy of 7.63 eV for BeSe and O–Se nearest across (its joined cell's furthest atom, of Be, moved 0.51 Å)"], "bonding": "shortest distance across 1.58 Å (O–Be, the film's atom first); contacts within 1.17 times their covalent radii and 0.7 Å of both atoms' shortest: O–Be 3.8 per nm² at 1.58–1.59 Å, Sr–Se 5.6 per nm² at 2.97–3.27 Å", "structure": {"cell_A": [[3.645, 3.645, 0.0], [-7.291, 7.291, 0.0], [0.0, 0.0, 50.4]], "symbols": "Be Se Se Be Be Se Se Be Be Se Se Be Be Se Se Be Be Se Se Be Be Se Se Be Be Se Se Be Be Se Se Be Be Se Se Be Be Se Se Be Be Se Se Be Be Se Se Be Be Se Se Be Be Se Se Be O O Sr C O O O Sr C O O C Sr O O O C Sr O O O O Sr C O O O Sr C O O C Sr O O O C Sr O O O O Sr C O O O Sr C O O C Sr O O O C Sr O O O O Sr C O O O Sr C O O C Sr O O O C Sr O O", "substrate_atoms": 56, "positions_from_the_learned_potential_A": [[-1.81, 5.47, 7.1], [-1.82, 3.48, 7.18], [1.82, 3.81, 7.18], [-3.64, 3.65, 8.51], [0.0, 3.64, 8.51], [-0.01, 5.47, 9.82], [0.01, 1.82, 9.82], [-1.82, 5.47, 11.11], [-1.82, 1.82, 11.1], [-1.82, 3.65, 12.38], [1.82, 3.65, 12.38], [-3.65, 3.65, 13.67], [0.0, 3.65, 13.67], [0.0, 5.47, 14.96], [0.0, 1.82, 14.96], [-1.82, 5.47, 16.25], [-1.82, 1.82, 16.25], [-1.82, 3.65, 17.54], [1.82, 3.65, 17.54], [-3.65, 3.66, 18.84], [-0.0, 3.66, 18.83], [-0.03, 5.48, 20.11], [0.0, 1.83, 20.08], [-1.84, 5.53, 21.47], [-1.84, 1.85, 21.36], [-1.95, 3.65, 22.69], [1.92, 3.65, 22.58], [-0.01, 3.54, 23.43], [-5.46, 9.12, 7.1], [-5.47, 7.12, 7.18], [-1.82, 7.46, 7.18], [-7.29, 7.29, 8.51], [-3.64, 7.29, 8.51], [-3.65, 9.11, 9.82], [-3.64, 5.47, 9.82], [-5.47, 9.11, 11.11], [-5.47, 5.47, 11.1], [-5.47, 7.29, 12.38], [-1.82, 7.29, 12.38], [-7.29, 7.29, 13.67], [-3.65, 7.29, 13.67], [-3.65, 9.11, 14.96], [-3.65, 5.47, 14.96], [-5.47, 9.11, 16.25], [-5.47, 5.47, 16.25], [-5.47, 7.29, 17.54], [-1.82, 7.29, 17.54], [-7.29, 7.29, 18.82], [-3.65, 7.27, 18.83], [-3.61, 9.1, 20.08], [-3.66, 5.46, 20.13], [-5.43, 9.11, 21.32], [-1.84, 9.03, 21.46], [-5.47, 7.31, 22.6], [-1.76, 7.28, 22.86], [-3.69, 7.03, 23.74], [-4.97, 7.7, 43.3], [-2.91, 9.75, 43.29], [1.84, 2.94, 42.83], [-6.13, 7.27, 42.98], [-0.55, 3.77, 42.46], [1.01, 5.35, 42.5], [0.36, 0.78, 42.33], [-2.72, 7.5, 42.16], [-0.19, 4.97, 42.23], [-4.14, 5.27, 41.47], [-1.01, 5.8, 41.65], [-4.84, 5.97, 40.67], [-2.4, 3.53, 40.71], [1.85, 2.92, 40.41], [-4.43, 7.13, 40.29], [-2.35, 9.2, 40.27], [1.06, 3.72, 39.78], [0.4, 0.74, 39.75], [-0.1, 3.3, 39.4], [1.46, 4.89, 39.45], [-2.55, 5.22, 38.62], [-0.49, 7.29, 38.56], [-3.05, 7.8, 38.22], [-3.68, 4.79, 38.17], [-5.5, 8.67, 37.65], [-4.0, 10.33, 37.76], [-4.37, 5.52, 37.37], [-0.2, 4.98, 37.4], [2.19, 2.55, 37.29], [-1.72, 2.86, 36.7], [1.54, 3.22, 36.41], [-2.37, 3.53, 35.81], [0.02, 1.1, 35.71], [-3.1, 7.85, 35.73], [-1.97, 4.71, 35.46], [0.18, 6.69, 35.33], [-3.79, 8.58, 34.94], [-4.43, 5.58, 34.88], [-4.89, 8.11, 34.45], [-3.37, 9.75, 34.58], [-0.17, 2.85, 33.78], [1.95, 4.85, 33.65], [-0.63, 5.38, 33.35], [-1.27, 2.38, 33.29], [-3.09, 6.25, 32.78], [-1.59, 7.91, 32.89], [-1.95, 3.1, 32.49], [2.21, 2.57, 32.52], [-2.68, 7.43, 32.42], [-6.6, 7.74, 31.82], [-3.34, 8.1, 31.54], [0.04, 1.12, 30.94], [-4.86, 5.98, 30.84], [-0.69, 5.44, 30.86], [0.44, 2.3, 30.58], [2.6, 4.28, 30.46], [-1.4, 6.17, 30.09], [-2.04, 3.16, 30.05], [-2.52, 5.72, 29.63], [-0.98, 7.33, 29.71], [-4.98, 7.63, 28.64], [-2.89, 9.68, 28.77], [1.8, 2.93, 28.54], [-6.16, 7.19, 28.35], [-0.65, 3.76, 27.86], [0.78, 5.46, 28.08], [0.32, 0.65, 27.69], [-2.6, 7.41, 27.65], [-0.29, 4.97, 27.57], [-4.02, 5.09, 26.84], [-0.98, 5.65, 26.71], [-4.6, 5.76, 25.92], [-2.41, 3.4, 26.0], [1.92, 2.45, 25.93], [-3.83, 6.59, 25.23], [-2.19, 9.31, 25.72], [1.2, 3.41, 25.52], [0.33, 0.47, 25.18], [0.03, 3.11, 24.95], [1.56, 4.61, 25.59]], "relaxed_positions_A": [[-1.81, 5.47, 7.1], [-1.82, 3.48, 7.18], [1.82, 3.81, 7.18], [-3.64, 3.65, 8.51], [0.0, 3.64, 8.51], [-0.01, 5.47, 9.82], [0.01, 1.82, 9.82], [-1.82, 5.47, 11.11], [-1.82, 1.82, 11.1], [-1.82, 3.65, 12.38], [1.82, 3.65, 12.38], [-3.65, 3.65, 13.67], [0.0, 3.65, 13.67], [0.0, 5.47, 14.96], [0.0, 1.82, 14.96], [-1.82, 5.47, 16.25], [-1.82, 1.82, 16.25], [-1.82, 3.65, 17.54], [1.82, 3.65, 17.54], [-3.65, 3.66, 18.83], [-0.0, 3.66, 18.82], [-0.03, 5.49, 20.12], [0.01, 1.84, 20.09], [-1.84, 5.53, 21.46], [-1.84, 1.85, 21.35], [-1.96, 3.65, 22.71], [1.92, 3.66, 22.6], [-0.01, 3.52, 23.43], [-5.46, 9.12, 7.1], [-5.47, 7.12, 7.18], [-1.82, 7.46, 7.18], [-7.29, 7.29, 8.51], [-3.64, 7.29, 8.51], [-3.65, 9.11, 9.82], [-3.64, 5.47, 9.82], [-5.47, 9.11, 11.11], [-5.47, 5.47, 11.1], [-5.47, 7.29, 12.38], [-1.82, 7.29, 12.38], [-7.29, 7.29, 13.67], [-3.65, 7.29, 13.67], [-3.65, 9.11, 14.96], [-3.65, 5.47, 14.96], [-5.47, 9.11, 16.25], [-5.47, 5.47, 16.25], [-5.47, 7.29, 17.54], [-1.82, 7.29, 17.54], [-7.28, 7.29, 18.81], [-3.65, 7.27, 18.83], [-3.61, 9.11, 20.09], [-3.65, 5.46, 20.14], [-5.42, 9.12, 21.32], [-1.84, 9.04, 21.45], [-5.47, 7.31, 22.63], [-1.77, 7.29, 22.88], [-3.69, 7.02, 23.76], [-4.98, 7.71, 43.27], [-2.92, 9.76, 43.26], [1.83, 2.95, 42.81], [-6.14, 7.28, 42.95], [-0.56, 3.78, 42.43], [1.0, 5.36, 42.47], [0.35, 0.79, 42.3], [-2.73, 7.51, 42.14], [-0.19, 4.98, 42.2], [-4.15, 5.28, 41.45], [-1.02, 5.81, 41.62], [-4.85, 5.98, 40.64], [-2.41, 3.54, 40.68], [1.84, 2.93, 40.38], [-4.44, 7.14, 40.26], [-2.36, 9.21, 40.24], [1.05, 3.73, 39.75], [0.39, 0.75, 39.72], [-0.1, 3.31, 39.37], [1.45, 4.9, 39.42], [-2.56, 5.23, 38.59], [-0.5, 7.3, 38.53], [-3.05, 7.81, 38.19], [-3.69, 4.8, 38.14], [-5.51, 8.68, 37.62], [-4.01, 10.34, 37.74], [-4.38, 5.53, 37.34], [-0.21, 4.99, 37.37], [2.18, 2.56, 37.26], [-1.73, 2.87, 36.67], [1.53, 3.24, 36.38], [-2.38, 3.54, 35.78], [0.01, 1.11, 35.68], [-3.11, 7.87, 35.7], [-1.98, 4.72, 35.43], [0.17, 6.7, 35.3], [-3.8, 8.59, 34.91], [-4.44, 5.59, 34.85], [-4.9, 8.12, 34.42], [-3.38, 9.76, 34.55], [-0.18, 2.86, 33.75], [1.94, 4.86, 33.62], [-0.64, 5.4, 33.32], [-1.27, 2.39, 33.26], [-3.1, 6.26, 32.75], [-1.6, 7.92, 32.86], [-1.96, 3.11, 32.46], [2.2, 2.58, 32.49], [-2.69, 7.44, 32.39], [-6.61, 7.75, 31.79], [-3.35, 8.11, 31.51], [0.03, 1.13, 30.91], [-4.87, 5.99, 30.81], [-0.7, 5.45, 30.83], [0.43, 2.31, 30.55], [2.59, 4.29, 30.43], [-1.42, 6.19, 30.07], [-2.05, 3.17, 29.98], [-2.54, 5.74, 29.62], [-1.0, 7.35, 29.7], [-5.0, 7.63, 28.64], [-2.91, 9.69, 28.77], [1.79, 2.94, 28.48], [-6.18, 7.2, 28.35], [-0.66, 3.75, 27.85], [0.74, 5.47, 28.09], [0.3, 0.65, 27.69], [-2.61, 7.41, 27.58], [-0.32, 4.97, 27.56], [-4.02, 5.06, 26.88], [-1.0, 5.64, 26.7], [-4.58, 5.74, 25.95], [-2.42, 3.38, 25.94], [1.91, 2.36, 25.91], [-3.8, 6.56, 25.27], [-2.18, 9.32, 25.76], [1.18, 3.32, 25.53], [0.27, 0.41, 25.13], [0.02, 3.04, 24.94], [1.52, 4.53, 25.68]], "largest_force_eV_per_A": 0.042}, "notes_on_the_results": {"warnings": ["BeSe's bare levels, and so the dipole, are those of its partly filled plane, and may be far from a real surface's. So may the line-up, where the crystals hardly bond."]}, "run_times": ["structure search with the learned potential PET-MAD and D3 (136 atoms): 536 s on 16 vCPUs (AMD EPYC).", "r²SCAN+rVV10 potentials and edges of a bulk crystal in our DFT code, 2 runs (2 to 20 atoms): 5 to 7 s each on 16 vCPUs (AMD EPYC, Intel Xeon).", "HSE06 band edges of a bulk crystal in our DFT code, 2 runs (2 to 20 atoms): 9 s each on 16 vCPUs (AMD EPYC).", "r²SCAN+rVV10 relaxation of a slab in our DFT code, 5 runs (56 to 136 atoms): 54 to 572 s each on 16 vCPUs (AMD EPYC, Intel Xeon).", "r²SCAN+rVV10 single point of a slab in our DFT code, 5 runs (56 to 136 atoms): 16 to 226 s each on 16 vCPUs (AMD EPYC, Intel Xeon)."]}